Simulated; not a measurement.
{"series": "Thermal ALD on Mo(321) from Mo(N(CH3)2)4", "what_changes": "the co-reactant", "about": "These values are gathered from the members' own records, and the series may have further members that aren't given here. A pair of members is compared in the methods that have both. The methods disagree on it if two put it in opposite orders, each by more than any stated margin, and it's otherwise too close to tell if one is within that margin. Signs are counted likewise. A percentage is null where the mean size is within the margin. Agreement between methods doesn't show that they're right.", "quantities": [{"quantity": "the lowest temperature at which the film grows, limited or not, in K", "methods_and_checks": ["Our own mean-field simulations of thermal ALD on one face of the film, every 25 °C from 50 to 650 °C, with rate constants from plane-wave DFT: rev-vdW-DF2's structures and vibrations, and each functional's single points. Doses are 10 Pa of the precursor for 2 s and 100 Pa of each co-reactant for 10 s. optB88-vdW is close kin to rev-vdW-DF2, and RPBE has no dispersion, which can give a molecule a false barrier to landing. The model has only the film's own surface and buries free carbon only where a quantity says so, so it can miss the decomposition that ends a real window. It assumes that by-products never return, so that an uphill cycle can run, that a dose of Si or B limits itself, and that just one layer of a compound film can react in a cycle, and mixes freely. It also assumes that H and a co-reactant's own species don't crowd the precursor's, though in DFT's layers they do. Many windows rest on that, so a note gives rev-vdW-DF2's value with shared crowding where it differs. Each cycle has its own list of steps, whose choice can change a carbon-bearing precursor's growth hundreds of times, and decide whether there is any. A full layer can jam, since a step's products need their whole size in it, which can give a false lack of growth. Growth can be very sensitive to those sizes: making one residue 7% smaller cut one cycle's a hundredfold, and giving fragments that differ only in H their own sizes, in place of one, moved some onsets by over 200 K, in several functionals alike. Growth counts as the film's where it's near its composition, the precursor doesn't go on depositing with its residues, and no one foreign solid stays favoured, with over one atom a nm² of its foreign elements on the face, through all the doses (in unlimited growth, the precursor's) of the last cycle, or of most of the last ones where they swing. One usually is after some dose, so a real film may be impure. Growth doesn't count as self-limited where a longer dose of the precursor, or of a co-reactant with Al or Zn, was found to raise the deposit steeply, to several layers. All four functionals put every checked deposition from a halide, a carbonyl or RuO4 too far uphill, by about half of its enthalpy's mean size, so a lack of growth, or etching, may be false even where they agree. This model missed our pass mark against published processes (70% of each outcome right, and temperatures within 50 K, better than guessing their median and 75% in order). So did an earlier version, whose cases guided its changes. It ran at its own doses, on flat faces, and is fitted to no case, but wasn't built blind to any. Growth counted, self-limited or not, at any temperature that the paper tried, unless one foreign solid stayed favoured. The figures are rev-vdW-DF2's. Its new cases are too few for a pass. Of 6 processes that grew the metal, it grew it in 3, but all of those are just old cases with one more dose. In 6 that grew an oxide or a nitride, it grew no metal, but nothing else either. For 7 precursors, its temperatures of decomposition were a mean 219 K from the published ones (42% of the absolute temperature; +162 K with its sign), or 120 K (23%; +40 K) if their carbon can become graphite, against 85 K for guessing their median. Many of the published ones are only upper bounds, and one is disputed. On the old cases, which are no test of the changes, it grew the metal in 19 of the 24 that did (RPBE in 4, and rev-vdW-DF2 in 2 if every adsorbate crowds every other), and wrongly in 3 of the 11 that didn't. It was off by 78 K (16%; +58 K) in 18 lowest reported temperatures of growth, against 47 K for guessing, and by 267 K (50%; +255 K) in 8 of decomposition, or 126 K (24%; +37 K) with graphite, against 86 K. Temperatures outside 50 to 650 °C count as those ends, and without graphite 9 of the 15 precursors didn't decompose below 650 °C. Most of the processes that grew the metal burn the ligands of Ru, Rh or Ir, and none confirms the model's growth from a chloride, or of a silicide or an aluminide. The model also missed our pass mark on published processes for Co, Cu, Ni, Pt, W and four nitrides, with no silicide or aluminide among them. They were listed beforehand, but the model was then changed after runs on closely related cycles, and a few weren't calculated. In rev-vdW-DF2 it grew the metal in 13 of 15 that did (7 if every adsorbate crowds every other, and 4 in RPBE), though two of those were only a Cu precursor's own decomposition. The count stayed at 13 until more of nitrogen's steps were added, which made it 14, but that came after these results had been seen, so the gain is no test. It grew the metal in just 2 of 12 more that had been set aside as poorer tests. It grew a conducting nitride in 2 of 10 that did, and only from 450 °C. Of 28 that gave an oxide, another nitride or nothing, it wrongly grew the conductor in 11 (4 with that crowding), and nothing in 14. With O₂ or O₃ as the only co-reactant, all 12 processes of Co, Cu, Ni and W really gave oxides, but it gave the metal in 7. It was off by a mean 122 K (23% of the absolute temperature; +89 K with its sign) in 11 lowest reported temperatures of growth, most of all on the nitrides, against 79 K for guessing their median. In 11 temperatures of decomposition, many only bounds and none on Cu or Ni, it was off by 264 K (51%; +264 K), or 135 K (26%; +84 K) with graphite, against 66 K. Those figures count as 650 °C the 2 that didn't grow below that, and the 7 that didn't decompose (1 with graphite)."], "members": [{"member": "Al(CH3)3", "note": "None up to 923 K in rev-vdW-DF2, r²SCAN+rVV10, optB88-vdW and RPBE. In the model all sites are alike, and each fragment and top has the best place that was found, so on this face every site can act as the step's edge, and the terraces have no paths of their own. The precursor's carbon has no sink in the model's main runs, so any that stays shuts the face, and limits the growth by assumption. A lack of deposition by the precursor alone, or a window's upper end, is therefore no sign that it's stable. In the other limit, if its carbon can also become graphite with no barrier, which may be too easy, the precursor alone first goes on depositing at 300 °C in rev-vdW-DF2. Only bare C atoms and chains become graphite, so any other fragments can jam the face, and delay that by over 100 K. Near or below the simulated amounts of C*, DFT's layers rebuild the face or react, so their saturation is unsure, and a real face may go on reacting."}, {"member": "B2H6", "note": "None up to 923 K in rev-vdW-DF2, r²SCAN+rVV10, optB88-vdW and RPBE. In the model all sites are alike, and each fragment and top has the best place that was found, so on this face every site can act as the step's edge, and the terraces have no paths of their own. The precursor's carbon has no sink in the model's main runs, so any that stays shuts the face, and limits the growth by assumption. A lack of deposition by the precursor alone, or a window's upper end, is therefore no sign that it's stable. In the other limit, if its carbon can also become graphite with no barrier, which may be too easy, the precursor alone first goes on depositing at 300 °C in rev-vdW-DF2. Only bare C atoms and chains become graphite, so any other fragments can jam the face, and delay that by over 100 K. Near or below the simulated amounts of B* and C*, DFT's layers rebuild the face or react, so their saturation is unsure, and a real face may go on reacting."}, {"member": "CH3OH", "note": "None up to 923 K in rev-vdW-DF2, r²SCAN+rVV10, optB88-vdW and RPBE. In the model all sites are alike, and each fragment and top has the best place that was found, so on this face every site can act as the step's edge, and the terraces have no paths of their own. The precursor's carbon has no sink in the model's main runs, so any that stays shuts the face, and limits the growth by assumption. A lack of deposition by the precursor alone, or a window's upper end, is therefore no sign that it's stable. In the other limit, if its carbon can also become graphite with no barrier, which may be too easy, the precursor alone first goes on depositing at 300 °C in rev-vdW-DF2. Only bare C atoms and chains become graphite, so any other fragments can jam the face, and delay that by over 100 K. Near or below the simulated amounts of C*, DFT's layers rebuild the face or react, so their saturation is unsure, and a real face may go on reacting."}, {"member": "H2", "note": "None up to 923 K in rev-vdW-DF2, r²SCAN+rVV10, optB88-vdW and RPBE. In the model all sites are alike, and each fragment and top has the best place that was found, so on this face every site can act as the step's edge, and the terraces have no paths of their own. The precursor's carbon has no sink in the model's main runs, so any that stays shuts the face, and limits the growth by assumption. A lack of deposition by the precursor alone, or a window's upper end, is therefore no sign that it's stable. In the other limit, if its carbon can also become graphite with no barrier, which may be too easy, the precursor alone first goes on depositing at 300 °C in rev-vdW-DF2. Only bare C atoms and chains become graphite, so any other fragments can jam the face, and delay that by over 100 K. Near or below the simulated amounts of C*, DFT's layers rebuild the face or react, so their saturation is unsure, and a real face may go on reacting."}, {"member": "H2O", "note": "With shared crowding, none. The cycles already deposit from 573 K in rev-vdW-DF2 (solid MoO2), 548 K in r²SCAN+rVV10 (solid MoO2) and 573 K in optB88-vdW (solid MoO2), and only the favouring of that solid keeps this from counting. How much of it would form wasn't calculated. At 375 °C rev-vdW-DF2 favours solid MoC after Mo(N(CH3)2)4, by 0.31 eV an atom; and MoO2 after H2O, by 0.38 eV an atom. The model keeps such atoms on top, for another dose to remove, so a real film may be less pure, or that solid. In the model all sites are alike, and each fragment and top has the best place that was found, so on this face every site can act as the step's edge, and the terraces have no paths of their own. The precursor's carbon has no sink in the model's main runs, so any that stays shuts the face, and limits the growth by assumption. A lack of deposition by the precursor alone, or a window's upper end, is therefore no sign that it's stable. In the other limit, if its carbon can also become graphite with no barrier, which may be too easy, the precursor alone first goes on depositing at 300 °C in rev-vdW-DF2. Only bare C atoms and chains become graphite, so any other fragments can jam the face, and delay that by over 100 K. Near or below the simulated amounts of C* and O*, DFT's layers rebuild the face or react, so their saturation is unsure, and a real face may go on reacting.", "rev-vdW-DF2": 623.0, "r²SCAN+rVV10": 673.0, "optB88-vdW": 623.0, "RPBE": 798.0}, {"member": "HCOOH", "note": "With shared crowding, none. The cycles already deposit from 573 K in rev-vdW-DF2 (solid MoO2), 548 K in r²SCAN+rVV10 (solid MoO2) and 573 K in optB88-vdW (solid MoO2), and only the favouring of that solid keeps this from counting. How much of it would form wasn't calculated. At 375 °C rev-vdW-DF2 favours solid MoC after Mo(N(CH3)2)4, by 0.31 eV an atom; and MoO2 after HCOOH, by 0.59 eV an atom. The model keeps such atoms on top, for another dose to remove, so a real film may be less pure, or that solid. In the model all sites are alike, and each fragment and top has the best place that was found, so on this face every site can act as the step's edge, and the terraces have no paths of their own. The precursor's carbon has no sink in the model's main runs, so any that stays shuts the face, and limits the growth by assumption. A lack of deposition by the precursor alone, or a window's upper end, is therefore no sign that it's stable. In the other limit, if its carbon can also become graphite with no barrier, which may be too easy, the precursor alone first goes on depositing at 300 °C in rev-vdW-DF2. Only bare C atoms and chains become graphite, so any other fragments can jam the face, and delay that by over 100 K. Near or below the simulated amounts of C* and O*, DFT's layers rebuild the face or react, so their saturation is unsure, and a real face may go on reacting.", "rev-vdW-DF2": 623.0, "r²SCAN+rVV10": 673.0, "optB88-vdW": 648.0, "RPBE": 798.0}, {"member": "N2H4", "note": "None up to 923 K in rev-vdW-DF2, r²SCAN+rVV10, optB88-vdW and RPBE. With shared crowding, 823 K. The cycles already deposit from 773 K in rev-vdW-DF2 (solid MoC), 798 K in r²SCAN+rVV10 (solid MoC) and 723 K in optB88-vdW (solid MoC), and only the favouring of that solid keeps this from counting. How much of it would form wasn't calculated. In the model all sites are alike, and each fragment and top has the best place that was found, so on this face every site can act as the step's edge, and the terraces have no paths of their own. The precursor's carbon has no sink in the model's main runs, so any that stays shuts the face, and limits the growth by assumption. A lack of deposition by the precursor alone, or a window's upper end, is therefore no sign that it's stable. In the other limit, if its carbon can also become graphite with no barrier, which may be too easy, the precursor alone first goes on depositing at 300 °C in rev-vdW-DF2. Only bare C atoms and chains become graphite, so any other fragments can jam the face, and delay that by over 100 K. Near or below the simulated amounts of C* and N*, DFT's layers rebuild the face or react, so their saturation is unsure, and a real face may go on reacting."}, {"member": "NH3", "note": "None up to 923 K in rev-vdW-DF2, r²SCAN+rVV10, optB88-vdW and RPBE. In the model all sites are alike, and each fragment and top has the best place that was found, so on this face every site can act as the step's edge, and the terraces have no paths of their own. The precursor's carbon has no sink in the model's main runs, so any that stays shuts the face, and limits the growth by assumption. A lack of deposition by the precursor alone, or a window's upper end, is therefore no sign that it's stable. In the other limit, if its carbon can also become graphite with no barrier, which may be too easy, the precursor alone first goes on depositing at 300 °C in rev-vdW-DF2. Only bare C atoms and chains become graphite, so any other fragments can jam the face, and delay that by over 100 K. Near or below the simulated amounts of C* and N*, DFT's layers rebuild the face or react, so their saturation is unsure, and a real face may go on reacting."}, {"member": "O2", "note": "None up to 923 K in RPBE. With shared crowding, none. The cycles already deposit from 623 K in r²SCAN+rVV10 (solid MoO2), 623 K in optB88-vdW (solid MoO2) and 823 K in RPBE (solid Mo4O11), and only the favouring of that solid keeps this from counting. How much of it would form wasn't calculated. At 375 °C rev-vdW-DF2 favours solid MoC after Mo(N(CH3)2)4, by 0.31 eV an atom; and MoO2 after O2, by 1.53 eV an atom. The model keeps such atoms on top, for another dose to remove, so a real film may be less pure, or that solid. With O2 or O3 alone, all 12 checked published processes of Co, Cu, Ni and W gave oxides, which can't grow in these cycles, so the growth of metallic Mo is probably false. In the model all sites are alike, and each fragment and top has the best place that was found, so on this face every site can act as the step's edge, and the terraces have no paths of their own. The precursor's carbon has no sink in the model's main runs, so any that stays shuts the face, and limits the growth by assumption. A lack of deposition by the precursor alone, or a window's upper end, is therefore no sign that it's stable. In the other limit, if its carbon can also become graphite with no barrier, which may be too easy, the precursor alone first goes on depositing at 300 °C in rev-vdW-DF2. Only bare C atoms and chains become graphite, so any other fragments can jam the face, and delay that by over 100 K. Near or below the simulated amounts of C* and O*, DFT's layers rebuild the face or react, so their saturation is unsure, and a real face may go on reacting.", "rev-vdW-DF2": 623.0, "r²SCAN+rVV10": 673.0, "optB88-vdW": 648.0}, {"member": "O2 and then H2", "note": "None up to 923 K in RPBE. With shared crowding, none. The cycles already deposit from 598 K in rev-vdW-DF2 (solid MoO2), 623 K in r²SCAN+rVV10 (solid MoO2) and 623 K in optB88-vdW (solid MoO2), and only the favouring of that solid keeps this from counting. How much of it would form wasn't calculated. At 375 °C rev-vdW-DF2 favours solid MoC after Mo(N(CH3)2)4, by 0.31 eV an atom; and MoO2 after O2, by 1.53 eV an atom; and MoO2 after H2, by 0.40 eV an atom. The model keeps such atoms on top, for another dose to remove, so a real film may be less pure, or that solid. In the model all sites are alike, and each fragment and top has the best place that was found, so on this face every site can act as the step's edge, and the terraces have no paths of their own. The precursor's carbon has no sink in the model's main runs, so any that stays shuts the face, and limits the growth by assumption. A lack of deposition by the precursor alone, or a window's upper end, is therefore no sign that it's stable. In the other limit, if its carbon can also become graphite with no barrier, which may be too easy, the precursor alone first goes on depositing at 300 °C in rev-vdW-DF2. Only bare C atoms and chains become graphite, so any other fragments can jam the face, and delay that by over 100 K. MoO3 leaves as fast as its vapour pressure in the model allows at 350 °C in RPBE. That rate is an upper bound, and the pressure can be several powers of ten off, so any etching, onset or end of growth there is unsure. Up to 400 °C the film is etched as MoO3 in only some functionals (350 °C in RPBE), so that may be their error. At 350 °C that gas's vapour pressure is about 1e-16 Pa in rev-vdW-DF2, 1e-20 Pa in r²SCAN+rVV10, 1e-17 Pa in optB88-vdW and 1e-5 Pa in RPBE. Near or below the simulated amounts of C* and O*, DFT's layers rebuild the face or react, so their saturation is unsure, and a real face may go on reacting.", "rev-vdW-DF2": 623.0, "r²SCAN+rVV10": 673.0, "optB88-vdW": 648.0}, {"member": "O3", "note": "None up to 923 K in RPBE. With shared crowding, none. The cycles already deposit from 623 K in r²SCAN+rVV10 (solid MoO2), 623 K in optB88-vdW (solid MoO2) and 823 K in RPBE (solid Mo4O11), and only the favouring of that solid keeps this from counting. How much of it would form wasn't calculated. At 375 °C rev-vdW-DF2 favours solid MoC after Mo(N(CH3)2)4, by 0.31 eV an atom; and MoO2 after O3, by 1.68 eV an atom. The model keeps such atoms on top, for another dose to remove, so a real film may be less pure, or that solid. With O2 or O3 alone, all 12 checked published processes of Co, Cu, Ni and W gave oxides, which can't grow in these cycles, so the growth of metallic Mo is probably false. In the model all sites are alike, and each fragment and top has the best place that was found, so on this face every site can act as the step's edge, and the terraces have no paths of their own. The precursor's carbon has no sink in the model's main runs, so any that stays shuts the face, and limits the growth by assumption. A lack of deposition by the precursor alone, or a window's upper end, is therefore no sign that it's stable. In the other limit, if its carbon can also become graphite with no barrier, which may be too easy, the precursor alone first goes on depositing at 300 °C in rev-vdW-DF2. Only bare C atoms and chains become graphite, so any other fragments can jam the face, and delay that by over 100 K. Near or below the simulated amounts of C* and O*, DFT's layers rebuild the face or react, so their saturation is unsure, and a real face may go on reacting.", "rev-vdW-DF2": 623.0, "r²SCAN+rVV10": 673.0, "optB88-vdW": 648.0}, {"member": "O3 and then H2", "note": "None up to 923 K in RPBE. With shared crowding, none. The cycles already deposit from 598 K in rev-vdW-DF2 (solid MoO2), 623 K in r²SCAN+rVV10 (solid MoO2) and 623 K in optB88-vdW (solid MoO2), and only the favouring of that solid keeps this from counting. How much of it would form wasn't calculated. At 375 °C rev-vdW-DF2 favours solid MoC after Mo(N(CH3)2)4, by 0.31 eV an atom; and MoO2 after O3, by 1.68 eV an atom; and MoO2 after H2, by 0.40 eV an atom. The model keeps such atoms on top, for another dose to remove, so a real film may be less pure, or that solid. In the model all sites are alike, and each fragment and top has the best place that was found, so on this face every site can act as the step's edge, and the terraces have no paths of their own. The precursor's carbon has no sink in the model's main runs, so any that stays shuts the face, and limits the growth by assumption. A lack of deposition by the precursor alone, or a window's upper end, is therefore no sign that it's stable. In the other limit, if its carbon can also become graphite with no barrier, which may be too easy, the precursor alone first goes on depositing at 300 °C in rev-vdW-DF2. Only bare C atoms and chains become graphite, so any other fragments can jam the face, and delay that by over 100 K. MoO3 leaves as fast as its vapour pressure in the model allows at 350 °C in RPBE. That rate is an upper bound, and the pressure can be several powers of ten off, so any etching, onset or end of growth there is unsure. Up to 400 °C the film is etched as MoO3 in only some functionals (350 °C in RPBE), so that may be their error. At 350 °C that gas's vapour pressure is about 1e-16 Pa in rev-vdW-DF2, 1e-20 Pa in r²SCAN+rVV10, 1e-17 Pa in optB88-vdW and 1e-5 Pa in RPBE. Near or below the simulated amounts of C* and O*, DFT's layers rebuild the face or react, so their saturation is unsure, and a real face may go on reacting.", "rev-vdW-DF2": 623.0, "r²SCAN+rVV10": 673.0, "optB88-vdW": 648.0}, {"member": "Si2H6", "note": "None up to 923 K in rev-vdW-DF2, r²SCAN+rVV10, optB88-vdW and RPBE. In the model all sites are alike, and each fragment and top has the best place that was found, so on this face every site can act as the step's edge, and the terraces have no paths of their own. The precursor's carbon has no sink in the model's main runs, so any that stays shuts the face, and limits the growth by assumption. A lack of deposition by the precursor alone, or a window's upper end, is therefore no sign that it's stable. In the other limit, if its carbon can also become graphite with no barrier, which may be too easy, the precursor alone first goes on depositing at 300 °C in rev-vdW-DF2. Only bare C atoms and chains become graphite, so any other fragments can jam the face, and delay that by over 100 K. Near or below the simulated amounts of C*, DFT's layers rebuild the face or react, so their saturation is unsure, and a real face may go on reacting."}, {"member": "SiH4", "note": "None up to 923 K in rev-vdW-DF2, r²SCAN+rVV10, optB88-vdW and RPBE. In the model all sites are alike, and each fragment and top has the best place that was found, so on this face every site can act as the step's edge, and the terraces have no paths of their own. The precursor's carbon has no sink in the model's main runs, so any that stays shuts the face, and limits the growth by assumption. A lack of deposition by the precursor alone, or a window's upper end, is therefore no sign that it's stable. In the other limit, if its carbon can also become graphite with no barrier, which may be too easy, the precursor alone first goes on depositing at 300 °C in rev-vdW-DF2. Only bare C atoms and chains become graphite, so any other fragments can jam the face, and delay that by over 100 K. Near or below the simulated amounts of C*, DFT's layers rebuild the face or react, so their saturation is unsure, and a real face may go on reacting."}], "agreement": {"margin": 25.0, "all methods but RPBE": {"on_each_member's_sign": {"agree": 6, "disagree": 0}, "on_each_pair's_order": {"agree": 0, "disagree": 0, "too_close_to_tell": 15}}, "all methods": {"on_each_member's_sign": {"agree": 6, "disagree": 0}, "on_each_pair's_order": {"agree": 0, "disagree": 0, "too_close_to_tell": 15}}, "r²SCAN+rVV10 against rev-vdW-DF2": {"on_each_member's_sign": {"agree": 6, "disagree": 0}, "on_each_pair's_order": {"agree": 0, "disagree": 0, "too_close_to_tell": 15}, "mean_difference": 50.0, "mean_absolute_difference_as_percent_of_the_mean_size": 8.0, "mean_absolute_difference_in_changes_between_members_as_percent_of_their_mean_size": null}, "optB88-vdW against rev-vdW-DF2": {"on_each_member's_sign": {"agree": 6, "disagree": 0}, "on_each_pair's_order": {"agree": 0, "disagree": 0, "too_close_to_tell": 15}, "mean_difference": 20.8, "mean_absolute_difference_as_percent_of_the_mean_size": 3.3, "mean_absolute_difference_in_changes_between_members_as_percent_of_their_mean_size": null}, "RPBE against rev-vdW-DF2": {"on_each_member's_sign": {"agree": 2, "disagree": 0}, "on_each_pair's_order": {"agree": 0, "disagree": 0, "too_close_to_tell": 1}, "mean_difference": 175.0, "mean_absolute_difference_as_percent_of_the_mean_size": 28.1, "mean_absolute_difference_in_changes_between_members_as_percent_of_their_mean_size": null}}}, {"quantity": "the width of the film's window of self-limited growth up to 400 °C, in K (25 for each temperature in it)", "methods_and_checks": ["Our own mean-field simulations of thermal ALD on one face of the film, every 25 °C from 50 to 650 °C, with rate constants from plane-wave DFT: rev-vdW-DF2's structures and vibrations, and each functional's single points. Doses are 10 Pa of the precursor for 2 s and 100 Pa of each co-reactant for 10 s. optB88-vdW is close kin to rev-vdW-DF2, and RPBE has no dispersion, which can give a molecule a false barrier to landing. The model has only the film's own surface and buries free carbon only where a quantity says so, so it can miss the decomposition that ends a real window. It assumes that by-products never return, so that an uphill cycle can run, that a dose of Si or B limits itself, and that just one layer of a compound film can react in a cycle, and mixes freely. It also assumes that H and a co-reactant's own species don't crowd the precursor's, though in DFT's layers they do. Many windows rest on that, so a note gives rev-vdW-DF2's value with shared crowding where it differs. Each cycle has its own list of steps, whose choice can change a carbon-bearing precursor's growth hundreds of times, and decide whether there is any. A full layer can jam, since a step's products need their whole size in it, which can give a false lack of growth. Growth can be very sensitive to those sizes: making one residue 7% smaller cut one cycle's a hundredfold, and giving fragments that differ only in H their own sizes, in place of one, moved some onsets by over 200 K, in several functionals alike. Growth counts as the film's where it's near its composition, the precursor doesn't go on depositing with its residues, and no one foreign solid stays favoured, with over one atom a nm² of its foreign elements on the face, through all the doses (in unlimited growth, the precursor's) of the last cycle, or of most of the last ones where they swing. One usually is after some dose, so a real film may be impure. Growth doesn't count as self-limited where a longer dose of the precursor, or of a co-reactant with Al or Zn, was found to raise the deposit steeply, to several layers. All four functionals put every checked deposition from a halide, a carbonyl or RuO4 too far uphill, by about half of its enthalpy's mean size, so a lack of growth, or etching, may be false even where they agree. This model missed our pass mark against published processes (70% of each outcome right, and temperatures within 50 K, better than guessing their median and 75% in order). So did an earlier version, whose cases guided its changes. It ran at its own doses, on flat faces, and is fitted to no case, but wasn't built blind to any. Growth counted, self-limited or not, at any temperature that the paper tried, unless one foreign solid stayed favoured. The figures are rev-vdW-DF2's. Its new cases are too few for a pass. Of 6 processes that grew the metal, it grew it in 3, but all of those are just old cases with one more dose. In 6 that grew an oxide or a nitride, it grew no metal, but nothing else either. For 7 precursors, its temperatures of decomposition were a mean 219 K from the published ones (42% of the absolute temperature; +162 K with its sign), or 120 K (23%; +40 K) if their carbon can become graphite, against 85 K for guessing their median. Many of the published ones are only upper bounds, and one is disputed. On the old cases, which are no test of the changes, it grew the metal in 19 of the 24 that did (RPBE in 4, and rev-vdW-DF2 in 2 if every adsorbate crowds every other), and wrongly in 3 of the 11 that didn't. It was off by 78 K (16%; +58 K) in 18 lowest reported temperatures of growth, against 47 K for guessing, and by 267 K (50%; +255 K) in 8 of decomposition, or 126 K (24%; +37 K) with graphite, against 86 K. Temperatures outside 50 to 650 °C count as those ends, and without graphite 9 of the 15 precursors didn't decompose below 650 °C. Most of the processes that grew the metal burn the ligands of Ru, Rh or Ir, and none confirms the model's growth from a chloride, or of a silicide or an aluminide. The model also missed our pass mark on published processes for Co, Cu, Ni, Pt, W and four nitrides, with no silicide or aluminide among them. They were listed beforehand, but the model was then changed after runs on closely related cycles, and a few weren't calculated. In rev-vdW-DF2 it grew the metal in 13 of 15 that did (7 if every adsorbate crowds every other, and 4 in RPBE), though two of those were only a Cu precursor's own decomposition. The count stayed at 13 until more of nitrogen's steps were added, which made it 14, but that came after these results had been seen, so the gain is no test. It grew the metal in just 2 of 12 more that had been set aside as poorer tests. It grew a conducting nitride in 2 of 10 that did, and only from 450 °C. Of 28 that gave an oxide, another nitride or nothing, it wrongly grew the conductor in 11 (4 with that crowding), and nothing in 14. With O₂ or O₃ as the only co-reactant, all 12 processes of Co, Cu, Ni and W really gave oxides, but it gave the metal in 7. It was off by a mean 122 K (23% of the absolute temperature; +89 K with its sign) in 11 lowest reported temperatures of growth, most of all on the nitrides, against 79 K for guessing their median. In 11 temperatures of decomposition, many only bounds and none on Cu or Ni, it was off by 264 K (51%; +264 K), or 135 K (26%; +84 K) with graphite, against 66 K. Those figures count as 650 °C the 2 that didn't grow below that, and the 7 that didn't decompose (1 with graphite)."], "members": [{"member": "Al(CH3)3", "note": "In the model all sites are alike, and each fragment and top has the best place that was found, so on this face every site can act as the step's edge, and the terraces have no paths of their own. The precursor's carbon has no sink in the model's main runs, so any that stays shuts the face, and limits the growth by assumption. A lack of deposition by the precursor alone, or a window's upper end, is therefore no sign that it's stable. In the other limit, if its carbon can also become graphite with no barrier, which may be too easy, the precursor alone first goes on depositing at 300 °C in rev-vdW-DF2. Only bare C atoms and chains become graphite, so any other fragments can jam the face, and delay that by over 100 K. Near or below the simulated amounts of C*, DFT's layers rebuild the face or react, so their saturation is unsure, and a real face may go on reacting.", "rev-vdW-DF2": 0.0, "r²SCAN+rVV10": 0.0, "optB88-vdW": 0.0, "RPBE": 0.0}, {"member": "B2H6", "note": "In the model all sites are alike, and each fragment and top has the best place that was found, so on this face every site can act as the step's edge, and the terraces have no paths of their own. The precursor's carbon has no sink in the model's main runs, so any that stays shuts the face, and limits the growth by assumption. A lack of deposition by the precursor alone, or a window's upper end, is therefore no sign that it's stable. In the other limit, if its carbon can also become graphite with no barrier, which may be too easy, the precursor alone first goes on depositing at 300 °C in rev-vdW-DF2. Only bare C atoms and chains become graphite, so any other fragments can jam the face, and delay that by over 100 K. Near or below the simulated amounts of B* and C*, DFT's layers rebuild the face or react, so their saturation is unsure, and a real face may go on reacting.", "rev-vdW-DF2": 0.0, "r²SCAN+rVV10": 0.0, "optB88-vdW": 0.0, "RPBE": 0.0}, {"member": "CH3OH", "note": "In the model all sites are alike, and each fragment and top has the best place that was found, so on this face every site can act as the step's edge, and the terraces have no paths of their own. The precursor's carbon has no sink in the model's main runs, so any that stays shuts the face, and limits the growth by assumption. A lack of deposition by the precursor alone, or a window's upper end, is therefore no sign that it's stable. In the other limit, if its carbon can also become graphite with no barrier, which may be too easy, the precursor alone first goes on depositing at 300 °C in rev-vdW-DF2. Only bare C atoms and chains become graphite, so any other fragments can jam the face, and delay that by over 100 K. Near or below the simulated amounts of C*, DFT's layers rebuild the face or react, so their saturation is unsure, and a real face may go on reacting.", "rev-vdW-DF2": 0.0, "r²SCAN+rVV10": 0.0, "optB88-vdW": 0.0, "RPBE": 0.0}, {"member": "H2", "note": "In the model all sites are alike, and each fragment and top has the best place that was found, so on this face every site can act as the step's edge, and the terraces have no paths of their own. The precursor's carbon has no sink in the model's main runs, so any that stays shuts the face, and limits the growth by assumption. A lack of deposition by the precursor alone, or a window's upper end, is therefore no sign that it's stable. In the other limit, if its carbon can also become graphite with no barrier, which may be too easy, the precursor alone first goes on depositing at 300 °C in rev-vdW-DF2. Only bare C atoms and chains become graphite, so any other fragments can jam the face, and delay that by over 100 K. Near or below the simulated amounts of C*, DFT's layers rebuild the face or react, so their saturation is unsure, and a real face may go on reacting.", "rev-vdW-DF2": 0.0, "r²SCAN+rVV10": 0.0, "optB88-vdW": 0.0, "RPBE": 0.0}, {"member": "H2O", "note": "With shared crowding, 0 K. The precursor's own deposition leaves 0 K of rev-vdW-DF2's window if its carbon can also become graphite with no barrier. At 375 °C rev-vdW-DF2 favours solid MoC after Mo(N(CH3)2)4, by 0.31 eV an atom; and MoO2 after H2O, by 0.38 eV an atom. The model keeps such atoms on top, for another dose to remove, so a real film may be less pure, or that solid. In the model all sites are alike, and each fragment and top has the best place that was found, so on this face every site can act as the step's edge, and the terraces have no paths of their own. The precursor's carbon has no sink in the model's main runs, so any that stays shuts the face, and limits the growth by assumption. A lack of deposition by the precursor alone, or a window's upper end, is therefore no sign that it's stable. In the other limit, if its carbon can also become graphite with no barrier, which may be too easy, the precursor alone first goes on depositing at 300 °C in rev-vdW-DF2. Only bare C atoms and chains become graphite, so any other fragments can jam the face, and delay that by over 100 K. Near or below the simulated amounts of C* and O*, DFT's layers rebuild the face or react, so their saturation is unsure, and a real face may go on reacting.", "rev-vdW-DF2": 75.0, "r²SCAN+rVV10": 25.0, "optB88-vdW": 75.0, "RPBE": 0.0}, {"member": "HCOOH", "note": "With shared crowding, 0 K. The precursor's own deposition leaves 0 K of rev-vdW-DF2's window if its carbon can also become graphite with no barrier. At 375 °C rev-vdW-DF2 favours solid MoC after Mo(N(CH3)2)4, by 0.31 eV an atom; and MoO2 after HCOOH, by 0.59 eV an atom. The model keeps such atoms on top, for another dose to remove, so a real film may be less pure, or that solid. In the model all sites are alike, and each fragment and top has the best place that was found, so on this face every site can act as the step's edge, and the terraces have no paths of their own. The precursor's carbon has no sink in the model's main runs, so any that stays shuts the face, and limits the growth by assumption. A lack of deposition by the precursor alone, or a window's upper end, is therefore no sign that it's stable. In the other limit, if its carbon can also become graphite with no barrier, which may be too easy, the precursor alone first goes on depositing at 300 °C in rev-vdW-DF2. Only bare C atoms and chains become graphite, so any other fragments can jam the face, and delay that by over 100 K. Near or below the simulated amounts of C* and O*, DFT's layers rebuild the face or react, so their saturation is unsure, and a real face may go on reacting.", "rev-vdW-DF2": 75.0, "r²SCAN+rVV10": 25.0, "optB88-vdW": 50.0, "RPBE": 0.0}, {"member": "N2H4", "note": "In the model all sites are alike, and each fragment and top has the best place that was found, so on this face every site can act as the step's edge, and the terraces have no paths of their own. The precursor's carbon has no sink in the model's main runs, so any that stays shuts the face, and limits the growth by assumption. A lack of deposition by the precursor alone, or a window's upper end, is therefore no sign that it's stable. In the other limit, if its carbon can also become graphite with no barrier, which may be too easy, the precursor alone first goes on depositing at 300 °C in rev-vdW-DF2. Only bare C atoms and chains become graphite, so any other fragments can jam the face, and delay that by over 100 K. Near or below the simulated amounts of C* and N*, DFT's layers rebuild the face or react, so their saturation is unsure, and a real face may go on reacting.", "rev-vdW-DF2": 0.0, "r²SCAN+rVV10": 0.0, "optB88-vdW": 0.0, "RPBE": 0.0}, {"member": "NH3", "note": "In the model all sites are alike, and each fragment and top has the best place that was found, so on this face every site can act as the step's edge, and the terraces have no paths of their own. The precursor's carbon has no sink in the model's main runs, so any that stays shuts the face, and limits the growth by assumption. A lack of deposition by the precursor alone, or a window's upper end, is therefore no sign that it's stable. In the other limit, if its carbon can also become graphite with no barrier, which may be too easy, the precursor alone first goes on depositing at 300 °C in rev-vdW-DF2. Only bare C atoms and chains become graphite, so any other fragments can jam the face, and delay that by over 100 K. Near or below the simulated amounts of C* and N*, DFT's layers rebuild the face or react, so their saturation is unsure, and a real face may go on reacting.", "rev-vdW-DF2": 0.0, "r²SCAN+rVV10": 0.0, "optB88-vdW": 0.0, "RPBE": 0.0}, {"member": "O2", "note": "With shared crowding, 0 K. The precursor's own deposition leaves 0 K of rev-vdW-DF2's window if its carbon can also become graphite with no barrier. At 375 °C rev-vdW-DF2 favours solid MoC after Mo(N(CH3)2)4, by 0.31 eV an atom; and MoO2 after O2, by 1.53 eV an atom. The model keeps such atoms on top, for another dose to remove, so a real film may be less pure, or that solid. With O2 or O3 alone, all 12 checked published processes of Co, Cu, Ni and W gave oxides, which can't grow in these cycles, so the growth of metallic Mo is probably false. In the model all sites are alike, and each fragment and top has the best place that was found, so on this face every site can act as the step's edge, and the terraces have no paths of their own. The precursor's carbon has no sink in the model's main runs, so any that stays shuts the face, and limits the growth by assumption. A lack of deposition by the precursor alone, or a window's upper end, is therefore no sign that it's stable. In the other limit, if its carbon can also become graphite with no barrier, which may be too easy, the precursor alone first goes on depositing at 300 °C in rev-vdW-DF2. Only bare C atoms and chains become graphite, so any other fragments can jam the face, and delay that by over 100 K. Near or below the simulated amounts of C* and O*, DFT's layers rebuild the face or react, so their saturation is unsure, and a real face may go on reacting.", "rev-vdW-DF2": 75.0, "r²SCAN+rVV10": 25.0, "optB88-vdW": 50.0, "RPBE": 0.0}, {"member": "O2 and then H2", "note": "With shared crowding, 0 K. The precursor's own deposition leaves 0 K of rev-vdW-DF2's window if its carbon can also become graphite with no barrier. At 375 °C rev-vdW-DF2 favours solid MoC after Mo(N(CH3)2)4, by 0.31 eV an atom; and MoO2 after O2, by 1.53 eV an atom; and MoO2 after H2, by 0.40 eV an atom. The model keeps such atoms on top, for another dose to remove, so a real film may be less pure, or that solid. In the model all sites are alike, and each fragment and top has the best place that was found, so on this face every site can act as the step's edge, and the terraces have no paths of their own. The precursor's carbon has no sink in the model's main runs, so any that stays shuts the face, and limits the growth by assumption. A lack of deposition by the precursor alone, or a window's upper end, is therefore no sign that it's stable. In the other limit, if its carbon can also become graphite with no barrier, which may be too easy, the precursor alone first goes on depositing at 300 °C in rev-vdW-DF2. Only bare C atoms and chains become graphite, so any other fragments can jam the face, and delay that by over 100 K. MoO3 leaves as fast as its vapour pressure in the model allows at 350 °C in RPBE. That rate is an upper bound, and the pressure can be several powers of ten off, so any etching, onset or end of growth there is unsure. Up to 400 °C the film is etched as MoO3 in only some functionals (350 °C in RPBE), so that may be their error. At 350 °C that gas's vapour pressure is about 1e-16 Pa in rev-vdW-DF2, 1e-20 Pa in r²SCAN+rVV10, 1e-17 Pa in optB88-vdW and 1e-5 Pa in RPBE. Near or below the simulated amounts of C* and O*, DFT's layers rebuild the face or react, so their saturation is unsure, and a real face may go on reacting.", "rev-vdW-DF2": 75.0, "r²SCAN+rVV10": 25.0, "optB88-vdW": 50.0, "RPBE": 0.0}, {"member": "O3", "note": "With shared crowding, 0 K. The precursor's own deposition leaves 0 K of rev-vdW-DF2's window if its carbon can also become graphite with no barrier. At 375 °C rev-vdW-DF2 favours solid MoC after Mo(N(CH3)2)4, by 0.31 eV an atom; and MoO2 after O3, by 1.68 eV an atom. The model keeps such atoms on top, for another dose to remove, so a real film may be less pure, or that solid. With O2 or O3 alone, all 12 checked published processes of Co, Cu, Ni and W gave oxides, which can't grow in these cycles, so the growth of metallic Mo is probably false. In the model all sites are alike, and each fragment and top has the best place that was found, so on this face every site can act as the step's edge, and the terraces have no paths of their own. The precursor's carbon has no sink in the model's main runs, so any that stays shuts the face, and limits the growth by assumption. A lack of deposition by the precursor alone, or a window's upper end, is therefore no sign that it's stable. In the other limit, if its carbon can also become graphite with no barrier, which may be too easy, the precursor alone first goes on depositing at 300 °C in rev-vdW-DF2. Only bare C atoms and chains become graphite, so any other fragments can jam the face, and delay that by over 100 K. Near or below the simulated amounts of C* and O*, DFT's layers rebuild the face or react, so their saturation is unsure, and a real face may go on reacting.", "rev-vdW-DF2": 75.0, "r²SCAN+rVV10": 25.0, "optB88-vdW": 50.0, "RPBE": 0.0}, {"member": "O3 and then H2", "note": "With shared crowding, 0 K. The precursor's own deposition leaves 0 K of rev-vdW-DF2's window if its carbon can also become graphite with no barrier. At 375 °C rev-vdW-DF2 favours solid MoC after Mo(N(CH3)2)4, by 0.31 eV an atom; and MoO2 after O3, by 1.68 eV an atom; and MoO2 after H2, by 0.40 eV an atom. The model keeps such atoms on top, for another dose to remove, so a real film may be less pure, or that solid. In the model all sites are alike, and each fragment and top has the best place that was found, so on this face every site can act as the step's edge, and the terraces have no paths of their own. The precursor's carbon has no sink in the model's main runs, so any that stays shuts the face, and limits the growth by assumption. A lack of deposition by the precursor alone, or a window's upper end, is therefore no sign that it's stable. In the other limit, if its carbon can also become graphite with no barrier, which may be too easy, the precursor alone first goes on depositing at 300 °C in rev-vdW-DF2. Only bare C atoms and chains become graphite, so any other fragments can jam the face, and delay that by over 100 K. MoO3 leaves as fast as its vapour pressure in the model allows at 350 °C in RPBE. That rate is an upper bound, and the pressure can be several powers of ten off, so any etching, onset or end of growth there is unsure. Up to 400 °C the film is etched as MoO3 in only some functionals (350 °C in RPBE), so that may be their error. At 350 °C that gas's vapour pressure is about 1e-16 Pa in rev-vdW-DF2, 1e-20 Pa in r²SCAN+rVV10, 1e-17 Pa in optB88-vdW and 1e-5 Pa in RPBE. Near or below the simulated amounts of C* and O*, DFT's layers rebuild the face or react, so their saturation is unsure, and a real face may go on reacting.", "rev-vdW-DF2": 75.0, "r²SCAN+rVV10": 25.0, "optB88-vdW": 50.0, "RPBE": 0.0}, {"member": "Si2H6", "note": "In the model all sites are alike, and each fragment and top has the best place that was found, so on this face every site can act as the step's edge, and the terraces have no paths of their own. The precursor's carbon has no sink in the model's main runs, so any that stays shuts the face, and limits the growth by assumption. A lack of deposition by the precursor alone, or a window's upper end, is therefore no sign that it's stable. In the other limit, if its carbon can also become graphite with no barrier, which may be too easy, the precursor alone first goes on depositing at 300 °C in rev-vdW-DF2. Only bare C atoms and chains become graphite, so any other fragments can jam the face, and delay that by over 100 K. Near or below the simulated amounts of C*, DFT's layers rebuild the face or react, so their saturation is unsure, and a real face may go on reacting.", "rev-vdW-DF2": 0.0, "r²SCAN+rVV10": 0.0, "optB88-vdW": 0.0, "RPBE": 0.0}, {"member": "SiH4", "note": "In the model all sites are alike, and each fragment and top has the best place that was found, so on this face every site can act as the step's edge, and the terraces have no paths of their own. The precursor's carbon has no sink in the model's main runs, so any that stays shuts the face, and limits the growth by assumption. A lack of deposition by the precursor alone, or a window's upper end, is therefore no sign that it's stable. In the other limit, if its carbon can also become graphite with no barrier, which may be too easy, the precursor alone first goes on depositing at 300 °C in rev-vdW-DF2. Only bare C atoms and chains become graphite, so any other fragments can jam the face, and delay that by over 100 K. Near or below the simulated amounts of C*, DFT's layers rebuild the face or react, so their saturation is unsure, and a real face may go on reacting.", "rev-vdW-DF2": 0.0, "r²SCAN+rVV10": 0.0, "optB88-vdW": 0.0, "RPBE": 0.0}], "agreement": {"margin": 25.0, "all methods but RPBE": {"on_each_member's_sign": {"agree": 0, "disagree": 0, "too_close_to_tell": 14}, "on_each_pair's_order": {"agree": 0, "disagree": 0, "too_close_to_tell": 91}}, "all methods": {"on_each_member's_sign": {"agree": 0, "disagree": 0, "too_close_to_tell": 14}, "on_each_pair's_order": {"agree": 0, "disagree": 0, "too_close_to_tell": 91}}, "r²SCAN+rVV10 against rev-vdW-DF2": {"on_each_member's_sign": {"agree": 0, "disagree": 0, "too_close_to_tell": 14}, "on_each_pair's_order": {"agree": 0, "disagree": 0, "too_close_to_tell": 91}, "mean_difference": -21.4, "mean_absolute_difference_as_percent_of_the_mean_size": 66.7, "mean_absolute_difference_in_changes_between_members_as_percent_of_their_mean_size": 66.7}, "optB88-vdW against rev-vdW-DF2": {"on_each_member's_sign": {"agree": 6, "disagree": 0, "too_close_to_tell": 8}, "on_each_pair's_order": {"agree": 48, "disagree": 0, "too_close_to_tell": 43}, "mean_difference": -8.93, "mean_absolute_difference_as_percent_of_the_mean_size": 27.8, "mean_absolute_difference_in_changes_between_members_as_percent_of_their_mean_size": 31.2}, "RPBE against rev-vdW-DF2": {"on_each_member's_sign": {"agree": 0, "disagree": 0, "too_close_to_tell": 14}, "on_each_pair's_order": {"agree": 0, "disagree": 0, "too_close_to_tell": 91}, "mean_difference": -32.1, "mean_absolute_difference_as_percent_of_the_mean_size": 100.0, "mean_absolute_difference_in_changes_between_members_as_percent_of_their_mean_size": 100.0}}}]}